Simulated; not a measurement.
{"series": "Core-level shifts of the host's atoms around a guest on a site of O next to an interstitial H in β-Ga₂O₃", "what_changes": "the guest and the charge, and with them at times the shape or the kind of site", "about": "These values are gathered from the members' own records, and the series may have further members that aren't given here. A pair of members is compared in the methods that have both. The methods disagree on it if two put it in opposite orders, each by more than any stated margin, and it's otherwise too close to tell if one is within that margin. Signs are counted likewise. A percentage is null where the mean size is within the margin. Agreement between methods doesn't show that they're right.", "quantities": [{"quantity": "the Ga 2p shift of the defect's own Ga, or else of the one whose bonds it changes most, or if our count of bonds finds none, of the one within 5.5 Å that has the largest initial-state shift, against its own site in the perfect crystal (or, if it's on none, the mean of the sites), in eV", "methods_and_checks": ["Each is a ΔSCF shift in VASP, with a whole core hole, on r²SCAN's structure in a cell of 170 sites, and is positive for a higher binding energy. A small v is a vacancy. This method missed its lab check: r²SCAN's shifts of hosts' atoms were a mean 56% off those measured for the same bonds at surfaces, at interfaces and in films, mostly too large at charged defects and too small at neutral ones, and its shifts of guests were 89% off. That of Si–H in silicon had the wrong sign, and no metal's line was checked."], "members": [{"member": "C_O–H_i(+1)", "note": "The Ga is on or near a site of its own, 2.0 Å from the nearest part of the defect, and has 5 O at 1.95 to 2.23 Å and 1 C at 1.98 Å. The site of O that holds C is of kind 2 of 3, which has 3 Ga at 1.84 to 1.94 Å in the perfect crystal.", "r²SCAN": -0.17, "HSE06": -0.2, "PBEsol": -0.15}, {"member": "C_O–H_i(+3)", "note": "The Ga is on or near a site of its own, 2.0 Å from the nearest part of the defect, and has 3 O at 1.83 to 1.89 Å and 1 C at 2.00 Å. The empty site of O is of kind 3 of 3, which has 3 Ga at 1.84 to 1.94 Å in the perfect crystal.", "r²SCAN": 0.71, "HSE06": 0.72, "PBEsol": 0.68}, {"member": "C_O–H_i(-1)", "note": "The Ga is on or near a site of its own, 1.9 Å from the nearest part of the defect, and has 1 C at 1.94 Å and 5 O at 1.97 to 2.19 Å. The site of O that holds C is of kind 3 of 3, which has 3 Ga at 1.84 to 1.94 Å in the perfect crystal.", "r²SCAN": -1.01, "HSE06": -1.05, "PBEsol": -0.96}, {"member": "F_O–H_i(0)", "note": "The Ga is on or near a site of its own, 1.6 Å from the nearest part of the defect, and has 1 H at 1.61 Å, 3 O at 1.86 to 1.89 Å and 1 F at 2.08 Å. The site of O that holds F is of kind 3 of 3, which has 3 Ga at 1.84 to 1.94 Å in the perfect crystal. Another Ga's initial-state shift in r²SCAN is the other way, +0.44 eV against this one's -0.05.", "r²SCAN": -0.21, "HSE06": -0.22, "PBEsol": -0.23}, {"member": "N_O–H_i(0)", "note": "The Ga is on or near a site of its own, 1.9 Å from the nearest part of the defect, and has 3 O at 1.83 to 1.89 Å and 1 N at 1.88 Å. The site of O that holds N is of kind 2 of 3, which has 3 Ga at 1.84 to 1.94 Å in the perfect crystal.", "r²SCAN": -0.2, "HSE06": -0.21, "PBEsol": -0.18}, {"member": "S_O–H_i(+1)", "note": "The Ga is on or near a site of its own, 2.2 Å from the nearest part of the defect, and has 3 O at 1.81 to 1.86 Å and 1 S at 2.19 Å. The site of O that holds S is of kind 3 of 3, which has 3 Ga at 1.84 to 1.94 Å in the perfect crystal.", "r²SCAN": 0.43, "HSE06": 0.42, "PBEsol": 0.41}], "agreement": {"margin": 0.1, "all methods": {"on_each_member's_sign": {"agree": 6, "disagree": 0}, "on_each_pair's_order": {"agree": 12, "disagree": 0, "too_close_to_tell": 3}}, "HSE06 against r²SCAN": {"on_each_member's_sign": {"agree": 6, "disagree": 0}, "on_each_pair's_order": {"agree": 12, "disagree": 0, "too_close_to_tell": 3}, "mean_difference": -0.015, "mean_absolute_difference_as_percent_of_the_mean_size": 4.0, "mean_absolute_difference_in_changes_between_members_as_percent_of_their_mean_size": 2.9}, "PBEsol against r²SCAN": {"on_each_member's_sign": {"agree": 6, "disagree": 0}, "on_each_pair's_order": {"agree": 12, "disagree": 0, "too_close_to_tell": 3}, "mean_difference": 0.00333, "mean_absolute_difference_as_percent_of_the_mean_size": 5.9, "mean_absolute_difference_in_changes_between_members_as_percent_of_their_mean_size": 5.3}}}, {"quantity": "the O 1s shift of any O that is bonded to H, or else of the defect's own O, or else of the one whose bonds it changes most, or if our count of bonds finds none, of the one within 5.5 Å that has the largest initial-state shift, against its own site in the perfect crystal (or, if it's on none, the mean of the sites), in eV", "methods_and_checks": ["Each is a ΔSCF shift in VASP, with a whole core hole, on r²SCAN's structure in a cell of 170 sites, and is positive for a higher binding energy. A small v is a vacancy. This method missed its lab check: r²SCAN's shifts of hosts' atoms were a mean 56% off those measured for the same bonds at surfaces, at interfaces and in films, mostly too large at charged defects and too small at neutral ones, and its shifts of guests were 89% off. That of Si–H in silicon had the wrong sign, and no metal's line was checked."], "members": [{"member": "C_O–H_i(+1)", "note": "The O is on or near a site of its own, 1.0 Å from the nearest part of the defect, and has 1 H at 1.05 Å, 3 Ga at 1.91 to 2.13 Å and 1 O at 2.48 Å. The site of O that holds C is of kind 2 of 3, which has 3 Ga at 1.84 to 1.94 Å in the perfect crystal.", "r²SCAN": 1.81, "HSE06": 1.83, "PBEsol": 1.69}, {"member": "C_O–H_i(+3)", "note": "The O is on or near a site of its own, 1.5 Å from the nearest part of the defect, and has 1 C at 1.46 Å and 2 Ga at 1.93 to 2.14 Å. The empty site of O is of kind 3 of 3, which has 3 Ga at 1.84 to 1.94 Å in the perfect crystal.", "r²SCAN": 2.45, "HSE06": 2.49, "PBEsol": 2.37}, {"member": "C_O–H_i(-1)", "note": "The O is on or near a site of its own, 2.8 Å from the nearest part of the defect, and has 4 Ga at 1.83 to 2.19 Å. The site of O that holds C is of kind 3 of 3, which has 3 Ga at 1.84 to 1.94 Å in the perfect crystal.", "r²SCAN": -0.9, "HSE06": -0.93, "PBEsol": -0.87}, {"member": "F_O–H_i(0)", "note": "The O is on or near a site of its own, 2.3 Å from the nearest part of the defect, and has 3 Ga at 1.84 to 1.87 Å. It was chosen for its initial-state shift. The site of O that holds F is of kind 3 of 3, which has 3 Ga at 1.84 to 1.94 Å in the perfect crystal.", "r²SCAN": -0.67, "HSE06": -0.69, "PBEsol": -0.63}, {"member": "N_O–H_i(0)", "note": "The O is on or near a site of its own, 1.7 Å from the nearest part of the defect, and has 3 Ga at 1.86 to 1.98 Å. It was chosen for its initial-state shift. The site of O that holds N is of kind 2 of 3, which has 3 Ga at 1.84 to 1.94 Å in the perfect crystal.", "r²SCAN": 0.2, "HSE06": 0.21, "PBEsol": 0.22}, {"member": "S_O–H_i(+1)", "note": "The O is on or near a site of its own, 1.0 Å from the nearest part of the defect, and has 1 H at 0.98 Å and 3 Ga at 1.96 to 2.17 Å. The site of O that holds S is of kind 3 of 3, which has 3 Ga at 1.84 to 1.94 Å in the perfect crystal.", "r²SCAN": 2.42, "HSE06": 2.45, "PBEsol": 2.24}], "agreement": {"margin": 0.1, "all methods": {"on_each_member's_sign": {"agree": 6, "disagree": 0}, "on_each_pair's_order": {"agree": 14, "disagree": 0, "too_close_to_tell": 1}}, "HSE06 against r²SCAN": {"on_each_member's_sign": {"agree": 6, "disagree": 0}, "on_each_pair's_order": {"agree": 14, "disagree": 0, "too_close_to_tell": 1}, "mean_difference": 0.00833, "mean_absolute_difference_as_percent_of_the_mean_size": 1.8, "mean_absolute_difference_in_changes_between_members_as_percent_of_their_mean_size": 1.8}, "PBEsol against r²SCAN": {"on_each_member's_sign": {"agree": 6, "disagree": 0}, "on_each_pair's_order": {"agree": 14, "disagree": 0, "too_close_to_tell": 1}, "mean_difference": -0.0483, "mean_absolute_difference_as_percent_of_the_mean_size": 5.6, "mean_absolute_difference_in_changes_between_members_as_percent_of_their_mean_size": 6.0}}}]}